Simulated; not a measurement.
{"series": "Core-level shifts of the host's atoms around a guest on a site of Al next to Li on a site of Al in wurtzite AlN", "what_changes": "the guest and the charge, and with them at times the shape or the kind of site", "about": "These values are gathered from the members' own records, and the series may have further members that aren't given here. A pair of members is compared in the methods that have both. The methods disagree on it if two put it in opposite orders, each by more than any stated margin, and it's otherwise too close to tell if one is within that margin. Signs are counted likewise. A percentage is null where the mean size is within the margin. Agreement between methods doesn't show that they're right.", "quantities": [{"quantity": "the N 1s shift of any N that is bonded to H, or else of the defect's own N, or else of the one whose bonds it changes most, or if our count of bonds finds none, of the one within 5.5 Å that has the largest initial-state shift, against its own site in the perfect crystal (or, if it's on none, the mean of the sites), in eV", "methods_and_checks": ["Each is a ΔSCF shift in VASP, with a whole core hole, on r²SCAN's structure in a cell of 160 sites, and is positive for a higher binding energy. A small v is a vacancy. This method missed its lab check: r²SCAN's shifts of hosts' atoms were a mean 56% off those measured for the same bonds at surfaces, at interfaces and in films, mostly too large at charged defects and too small at neutral ones, and its shifts of guests were 89% off. That of Si–H in silicon had the wrong sign, and no metal's line was checked."], "members": [{"member": "B_Al–Li_Al(-2)", "note": "The N is on or near a site of its own, 1.5 Å from the nearest part of the defect, and has 1 B at 1.54 Å, 2 Al at 1.86 to 1.87 Å and 1 Li at 2.12 Å.", "r²SCAN": -1.66, "HSE06": -1.68, "PBEsol": -1.59}, {"member": "Ga_Al–Li_Al(-2)", "note": "The N is on or near a site of its own, 1.9 Å from the nearest part of the defect, and has 2 Al at 1.81 Å, 1 Ga at 1.88 Å and 1 Li at 2.01 Å.", "r²SCAN": -1.99, "HSE06": -2.01, "PBEsol": -1.89}, {"member": "Ge_Al–Li_Al(-1)", "note": "The N is on or near a site of its own, 1.8 Å from the nearest part of the defect, and has 1 Ge at 1.82 Å, 2 Al at 1.85 Å and 1 Li at 2.06 Å. Another N's initial-state shift in r²SCAN is the other way, +0.47 eV against this one's -0.56.", "r²SCAN": -0.7, "HSE06": -0.71, "PBEsol": -0.66}, {"member": "Hf_Al–Li_Al(-1)", "note": "The N is on or near a site of its own, 2.0 Å from the nearest part of the defect, and has 2 Al at 1.83 Å, 1 Hf at 1.96 Å and 1 Li at 2.08 Å.", "r²SCAN": -1.24, "HSE06": -1.25, "PBEsol": -1.17}], "agreement": {"margin": 0.1, "all methods": {"on_each_member's_sign": {"agree": 4, "disagree": 0}, "on_each_pair's_order": {"agree": 6, "disagree": 0}}, "HSE06 against r²SCAN": {"on_each_member's_sign": {"agree": 4, "disagree": 0}, "on_each_pair's_order": {"agree": 6, "disagree": 0}, "mean_difference": -0.015, "mean_absolute_difference_as_percent_of_the_mean_size": 1.1, "mean_absolute_difference_in_changes_between_members_as_percent_of_their_mean_size": 0.9}, "PBEsol against r²SCAN": {"on_each_member's_sign": {"agree": 4, "disagree": 0}, "on_each_pair's_order": {"agree": 6, "disagree": 0}, "mean_difference": 0.07, "mean_absolute_difference_as_percent_of_the_mean_size": 5.0, "mean_absolute_difference_in_changes_between_members_as_percent_of_their_mean_size": 4.2}}}]}